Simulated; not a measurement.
{"kind": "a ferroelectric domain wall in a random alloy", "material": "Zr₀.₇₅₀Ce₀.₂₅₀O₂", "phase": "the polar orthorhombic phase (Pca2₁), with its long axis a, its polar and spacer layers of oxygen stacked along b, and its polar axis c. Its non-polar parent is taken as the cubic fluorite", "condition": "on its own relaxed lattice", "wall": "180° wall on (010), with the tetragonal pattern kept and the polar layers in register", "domains": "B is A under the operation (−a,b,−c) about a cation's site of the cubic fluorite. The tetragonal pattern is the oxygen columns' alternating shift along a.", "route": "As the wall moves, each oxygen stays within its own tetrahedron of cations.", "method": "Plane-wave PAW DFT at 0 K, with no applied field and no zero-point energy, in the DFT code, whose builds are named with the runs below. The main method is r²SCAN+rVV10, on whose forces the structures were relaxed. The periodic cell has 216 sites and two walls, and is 46 Å long. The learned potential PET-MAD proposed some starts and steps.", "no_result": "On relaxing in r²SCAN+rVV10, even a single domain didn't stay polar throughout. In its two polarities, 0 and 5 of its 18 rows went nearly halfway to reversing, or further.", "run_times": ["r²SCAN+rVV10 relaxation of the unit cell, with starts or steps proposed by the learned potential PET-MAD, and its Berry phases (12 atoms): 42 s on 8 vCPUs (AMD EPYC).", "r²SCAN+rVV10 relaxations and elastic bands of a clean wall in the DFT code, with starts or steps proposed by the learned potential PET-MAD and a rough term for long-range fields (108 atoms): 2,307 s on 16 vCPUs (AMD EPYC).", "r²SCAN+rVV10 single points, with a search for lower electronic states (108 atoms): 869 s on 16 vCPUs (AMD EPYC).", "r²SCAN+rVV10 relaxations of the alloy's two single domains, in the DFT code, with starts or steps proposed by the learned potential PET-MAD (216 atoms): 1,956 s on 16 vCPUs (Intel Xeon)."]}